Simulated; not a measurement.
{"formula": "YNiIO6", "space_group": "P312", "property": "band gap", "method": {"name": "HSE06, without phonons or spin–orbit coupling, but for the values that name the coupling", "program": "dft", "known_error": "In our tests on 44 magnetic insulators of 3d metals, HSE06 missed the measured gap, mostly an edge of absorption, by 0.7 eV on average, and was usually too wide."}, "notes": ["Whether the gap is direct is judged in the zone of the magnetic cell, which is twice as large as the crystal's primitive cell and folds its bands.", "Excitations within a partly filled d shell can absorb light far below this gap.", "That is with the moments along c, and is only an estimate, since a magnet's band edges may be other states in the two methods.", "The remaining notes are on the crystal's structure and ground state.", "r²SCAN can choose the wrong magnetic order, or give one to a crystal that really has none."], "structure": {"cell": {"a": 5.129, "c": 4.847}, "sites": [["Y", "1a", 0, 0, 0], ["Ni", "1d", "1/3", "2/3", 0.5], ["I", "1f", "2/3", "1/3", 0.5], ["O", "6l", 0.3708, 0.0234, 0.7194]], "relaxed_in": "r²SCAN", "starting_structure": "a guess, made by putting other elements into another crystal's structure, and relaxing or resizing it with learned potentials"}, "values": {"band_gap_eV": 3.9, "gap_type": "indirect", "least_direct_gap_eV": 3.95, "band_gap_with_spin_orbit_eV": 3.89}, "ground_state": {"method": "r²SCAN", "program": "dft", "energy_above_hull_meV_per_atom": 0, "band_gap_eV": 2.32, "band_gap_with_spin_orbit_eV": 2.31, "magnetic_order": "antiferromagnetic"}, "notes_on_the_results": {"notes": ["The gap with spin–orbit coupling is HSE06's, less the 0.01 eV that the coupling takes from the gap in r²SCAN on this structure."]}, "run_times": {"this_property": ["HSE06 single point with band energies (18 atoms, 45 k-points, bands at 9 k-points, spin-polarised): 2.1 min on 16 vCPUs (Intel Xeon)."]}}